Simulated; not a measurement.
{"material": "P4/mmm MnPt(110) on P-3m1 HfS₂(0001)", "family": "metals on semiconductors and insulators", "design": {"substrate": "HfS2", "film": "MnPt", "fit": 1}, "method": "One abrupt interface between two stoichiometric slabs in vacuum, at 0 K, with the film strained to the substrate. Indices are on the axes of each space group's standard setting. Each crystal was relaxed beforehand in r²SCAN+rVV10 in VASP. The learned potential PET-MAD ranked its faces and endings, and with D3 chose the arrangement, and but for magnetic metals and some other magnets set the film's thinning and inner displacements and each slab's far face, which DFT holds as they are. r²SCAN+rVV10 in our DFT code (PAW, 480 eV, dipole correction) relaxed up to 6 Å on each side of the interface, and the same atoms of each slab alone, for up to three pairs of endings. The values are those of the pair with the highest work of separation less the cost of its two cuts, which is the potential's less what the bare slabs gain in DFT. Band edges are those of the unstrained bulk crystals in HSE06, plus any spin–orbit shift from r²SCAN in VASP, lined up by the atoms' potentials in each slab's middle, and followed to the interface along any field there.", "check_against_measurements": {"summary": "The barriers were compared with published measurements on 249 pairs, whatever face was measured and with a pair's two barriers related by its measured gap, and were 0.45 eV off for electrons and 0.53 for holes (root mean square), with the largest misses on wide gaps. Their differences between two substrates under one metal beat predicting none, though for electrons only narrowly without the gaps of over 5 eV, but those between two metals on one substrate didn't: they were 0.44 eV off against 0.38, though 70% of those measured at 0.2 eV or more had the right sign. The works were compared with those of 62 pairs, mostly from liquid drops on ceramics or glass and then raised by 28% (the median by which the solid metals' calculated surface energies exceed their liquids' measured surface tensions), and were 0.76 J/m² too high on average, most of all on nitrides, SiC and diamond, and their differences were worse than predicting none (1.04 against 0.54 J/m²). The dipole is unchecked. Where two metals' barriers were calculated to differ by 0.65 eV or more, the measured difference was typically a third of that, so a ranking of metals is the calculation's, and may not hold in real contacts. The 25 electron barriers that were calculated at 0.6 eV or less, with 1.5 eV or more for holes, were 0.5 eV too low on average. About a fifth of the library was added after this comparison: most of its magnets, ordered alloys and semimetals, every crystal of over 24 atoms, and those with Pr, Nd or a noble gas. Eleven electron barriers with those metals, seven of them Cr's, were then 0.77 eV off, or 0.43 without Cr on BN, which was 2.2 eV too low. Three more were stopped unfinished.", "properties": {"electron barrier": {"bar": "missed, with an error in a change of substrate of 0.63 eV, against a bar of 0.40 and 1.31 for predicting no change", "least_change_taken_as_resolved": "0.65 eV"}, "hole barrier": {"bar": "missed, with an error in a change of substrate of 0.80 eV, against a bar of 0.40 and 1.71 for predicting no change", "least_change_taken_as_resolved": "0.8 eV"}}, "failed": {"a barrier's change between two metals on one substrate": "an error of 0.44 eV, against a bar of 0.40 and 0.38 for predicting no change", "work of separation": "an error in a change of 1.04 J/m², against a bar of 0.45 and 0.54 for predicting no change"}}, "known_limit": "Against measurements of liquid metals on crystals with a gap, this method's works of separation did worse than predicting no change. They are those of ideal, clean faces, and can be many times the measured ones, above all on diamond, SiC and nitrides.", "warnings": ["r²SCAN often makes a magnetic metal's moments too large, as it may MnPt's.", "Nothing tests how far the two crystals would react in time, or whether this interface could be grown. Other faces, endings or oxygen contents can give very different values."], "caution": "Some of these results are doubtful; see the notes after them.", "substrate": {"formula": "HfS2", "space_group": "P-3m1", "lattice_lengths_A": [3.63, 3.63, 5.885], "face": "(0001)", "cells_in_the_ending": 1, "outer_planes_before_relaxing": "S, Hf at 1.4 Å, S at 2.9 Å", "on_the_relaxed_bare_face": "each element's outermost atom lies at a depth of 0.0 Å for S and 1.4 Å for Hf", "hse06_gap_eV": 1.85, "r2scan_rvv10_gap_without_spin_orbit_coupling_eV": 1.33, "spin_orbit_coupling_included": true, "bare_ionisation_energy_eV": 6.81, "bare_electron_affinity_eV": 4.96}, "film": {"formula": "MnPt", "space_group": "P4/mmm", "lattice_lengths_A": [2.826, 2.826, 3.649], "face": "(110)", "cells_in_the_ending": 1, "outer_planes_before_relaxing": "MnPt, MnPt at 2.0 Å", "on_the_relaxed_bare_face": "each element's outermost atom lies at a depth of 0.0 Å for Mn and 0.2 Å for Pt", "note": "The lattice lengths are the unstrained crystal's, and the bare levels the strained film's.", "bare_work_function_eV": 4.44}, "fit": "3 cells of MnPt(110) on 4 of HfS₂(0001), with [001] along [11-20], in 45.6 Å² and 84 atoms; the film is strained by +4.9% and −0.5% in the plane and −2.4% along its normal", "values": {"electron_barrier_eV": 0.23, "hole_barrier_eV": 1.61, "work_of_separation_J_per_m2": 1.13, "shortest_distance_across_A": 2.41, "interface_dipole_eV": -0.75}, "standard_errors": {"electron_barrier_eV": 0.2, "hole_barrier_eV": 0.2, "interface_dipole_eV": 0.2}, "definitions": {"electron_barrier_eV": "The substrate's conduction edge less the Fermi level.", "hole_barrier_eV": "The Fermi level less the substrate's valence edge.", "work_of_separation_J_per_m2": "The energy to part the interface into two relaxed slabs, with the film still strained.", "shortest_distance_across_A": "The shortest distance between an atom of the substrate and one of the film.", "interface_dipole_eV": "How far joining raises the film's levels against the substrate's, from where a common vacuum level puts them.", "standard_errors": "Rough allowances for tied endings, a field in a slab, charge in r²SCAN's bands or a semimetal's gap on the k-mesh. They aren't statistical, and leave out the method's own error."}, "search": ["the learned potential PET-MAD, with D3's dispersion, relaxed 32 placings, and has a work of separation of 1.50 J/m² for this one", "HfS₂ ends, before relaxing and in one cell of its face, in S, Hf at 1.4 Å, S at 2.9 Å", "MnPt ends, before relaxing and in one cell of its face, in MnPt, MnPt at 2.0 Å", "MnPt's (110) is (100) on the fcc-like axes that are often used for it", "the potential has no spin, and was given V in place of Mn", "in the search, magnetic MnPt kept its bulk's structure throughout"], "other_endings": [], "bonding": "shortest distance across 2.41 Å (Pt–S, the film's atom first); contacts within 1.17 times their covalent radii and 0.7 Å of both atoms' shortest: Pt–S 6.6 per nm² at 2.41–2.50 Å, Mn–S 6.6 per nm² at 2.43–2.68 Å", "magnetism": ["bulk MnPt is antiferromagnetic, with 4.0 µB on Mn, which came lowest from 6 collinear starts in VASP's r²SCAN before it was relaxed, by 72 meV for each magnetic atom; longer and non-collinear orders weren't tried, and the real crystal's may differ", "in our DFT code's spheres, which differ from VASP's, its magnetic atoms nearest the interface have 4.1 to 4.2 µB on Mn, against 4.3 µB on Mn at the bare face; inside the slab they have 4.0 µB on Mn", "MnPt's cells are counted as magnetic ones, and its slab's moments needn't cancel", "with spins started as in the bulk, the joined cell has −0.2 µB, and its parts −0.1"], "moments_of_the_structures_atoms_bohr_magnetons": [-0.0, 0.0, -0.0, -0.0, 0.0, -0.0, -0.0, -0.0, -0.0, -0.01, -0.04, 0.02, -0.0, 0.0, -0.0, 0.0, 0.0, -0.0, -0.0, -0.0, 0.0, -0.0, -0.08, 0.03, -0.0, 0.0, -0.0, -0.0, 0.0, -0.0, 0.0, 0.0, 0.0, 0.0, 0.0, -0.0, -0.0, 0.0, -0.0, -0.0, 0.0, -0.0, -0.0, 0.0, 0.0, 0.0, 0.0, 0.03, 0.0, -4.25, 4.04, -0.06, 0.04, -4.05, 4.05, -0.05, 0.05, -3.99, 4.06, 0.01, 0.0, -4.25, 4.04, -0.06, 0.04, -4.04, 4.04, -0.05, 0.05, -3.99, 4.21, 0.05, 0.0, -4.25, 4.04, -0.06, 0.04, -4.05, 4.05, -0.04, 0.07, -3.99, 4.16, 0.04], "structure": {"cell_A": [[3.63, 0.0, 0.0], [0.0, 12.574, 0.0], [0.0, 0.0, 46.08]], "symbols": "S Hf S S Hf S S Hf S S Hf S S Hf S S Hf S S Hf S S Hf S S Hf S S Hf S S Hf S S Hf S S Hf S S Hf S S Hf S S Hf S Pt Mn Mn Pt Pt Mn Mn Pt Pt Mn Mn Pt Pt Mn Mn Pt Pt Mn Mn Pt Pt Mn Mn Pt Pt Mn Mn Pt Pt Mn Mn Pt Pt Mn Mn Pt", "substrate_atoms": 48, "positions_from_the_learned_potential_A": [[1.81, 1.04, 6.87], [3.62, 12.56, 8.31], [3.63, 2.09, 9.74], [1.81, 1.05, 12.75], [0.0, 0.0, 14.19], [-0.0, 2.1, 15.63], [1.81, 1.05, 18.64], [0.0, 0.0, 20.08], [-0.0, 2.1, 21.51], [1.82, 1.22, 24.59], [3.63, 12.55, 25.78], [0.01, 1.75, 27.59], [3.63, 4.18, 6.87], [1.81, 3.13, 8.31], [1.81, 5.23, 9.74], [3.63, 4.19, 12.75], [1.81, 3.14, 14.19], [1.81, 5.24, 15.63], [3.63, 4.19, 18.64], [1.81, 3.14, 20.08], [1.81, 5.24, 21.51], [3.63, 4.02, 24.85], [1.83, 3.1, 26.41], [1.71, 5.43, 27.54], [1.81, 7.33, 6.87], [3.62, 6.27, 8.31], [3.63, 8.38, 9.74], [1.81, 7.33, 12.75], [3.63, 6.29, 14.19], [-0.0, 8.38, 15.63], [1.81, 7.33, 18.64], [3.63, 6.29, 20.08], [-0.0, 8.38, 21.51], [1.75, 7.21, 24.43], [3.54, 6.25, 25.9], [0.03, 8.5, 27.16], [3.63, 10.47, 6.87], [1.81, 9.42, 8.31], [1.81, 11.52, 9.74], [3.63, 10.48, 12.75], [1.81, 9.43, 14.19], [1.81, 11.53, 15.63], [3.63, 10.48, 18.64], [1.81, 9.43, 20.08], [1.81, 11.53, 21.51], [0.01, 10.53, 24.25], [1.82, 9.46, 25.62], [1.82, 11.43, 27.22], [2.29, 8.76, 39.21], [0.48, 6.66, 39.21], [0.48, 8.76, 37.26], [2.29, 6.66, 37.26], [2.29, 8.76, 35.31], [0.48, 6.66, 35.31], [0.48, 8.76, 33.36], [2.29, 6.66, 33.36], [2.29, 8.76, 31.41], [0.48, 6.66, 31.41], [0.48, 8.76, 29.46], [2.29, 6.66, 29.46], [2.29, 4.57, 39.21], [0.48, 2.47, 39.21], [0.48, 4.57, 37.26], [2.29, 2.47, 37.26], [2.29, 4.57, 35.31], [0.48, 2.47, 35.31], [0.48, 4.57, 33.36], [2.29, 2.47, 33.36], [2.29, 4.57, 31.41], [0.48, 2.47, 31.41], [0.48, 4.57, 29.46], [2.29, 2.47, 29.46], [2.29, 0.37, 39.21], [0.48, 10.85, 39.21], [0.48, 0.37, 37.26], [2.29, 10.85, 37.26], [2.29, 0.37, 35.31], [0.48, 10.85, 35.31], [0.48, 0.37, 33.36], [2.29, 10.85, 33.36], [2.29, 0.37, 31.41], [0.48, 10.85, 31.41], [0.48, 0.37, 29.46], [2.29, 10.85, 29.46]], "relaxed_positions_A": [[1.81, 1.04, 6.87], [3.62, 12.56, 8.31], [3.63, 2.09, 9.74], [1.81, 1.05, 12.75], [0.0, 0.0, 14.19], [0.0, 2.1, 15.63], [1.81, 1.05, 18.64], [0.0, 0.0, 20.08], [0.0, 2.1, 21.51], [1.86, 1.21, 24.73], [3.67, 12.62, 26.0], [-0.0, 1.92, 27.74], [3.63, 4.18, 6.87], [1.81, 3.13, 8.31], [1.81, 5.23, 9.74], [3.63, 4.19, 12.75], [1.81, 3.14, 14.19], [1.81, 5.24, 15.63], [3.63, 4.19, 18.64], [1.81, 3.14, 20.08], [1.81, 5.24, 21.51], [3.66, 4.07, 24.86], [1.83, 3.18, 26.43], [1.83, 5.56, 27.56], [1.81, 7.33, 6.87], [3.62, 6.27, 8.31], [3.63, 8.38, 9.74], [1.81, 7.33, 12.75], [3.63, 6.29, 14.19], [0.0, 8.38, 15.63], [1.81, 7.33, 18.64], [3.63, 6.29, 20.08], [0.0, 8.38, 21.51], [1.84, 7.32, 24.42], [3.64, 6.33, 25.86], [0.06, 8.49, 27.19], [3.63, 10.47, 6.87], [1.81, 9.42, 8.31], [1.81, 11.52, 9.74], [3.63, 10.48, 12.75], [1.81, 9.43, 14.19], [1.81, 11.53, 15.63], [3.63, 10.48, 18.64], [1.81, 9.43, 20.08], [1.81, 11.53, 21.51], [0.05, 10.65, 24.38], [1.87, 9.53, 25.72], [1.89, 11.43, 27.44], [2.25, 8.68, 39.49], [0.43, 6.59, 39.49], [0.43, 8.68, 37.54], [2.25, 6.59, 37.54], [2.25, 8.68, 35.59], [0.43, 6.59, 35.59], [0.43, 8.69, 33.61], [2.24, 6.59, 33.63], [2.23, 8.7, 31.63], [0.42, 6.6, 31.66], [0.4, 8.69, 29.59], [2.22, 6.61, 29.8], [2.25, 4.49, 39.49], [0.43, 2.39, 39.49], [0.43, 4.49, 37.54], [2.25, 2.39, 37.54], [2.25, 4.49, 35.59], [0.43, 2.39, 35.59], [0.44, 4.49, 33.62], [2.26, 2.4, 33.63], [2.26, 4.48, 31.67], [0.47, 2.41, 31.64], [0.47, 4.52, 29.62], [2.32, 2.48, 29.73], [2.25, 0.3, 39.49], [0.43, 10.78, 39.49], [0.43, 0.3, 37.54], [2.25, 10.78, 37.54], [2.25, 0.3, 35.59], [0.43, 10.78, 35.59], [0.43, 0.3, 33.62], [2.24, 10.78, 33.63], [2.25, 0.33, 31.65], [0.41, 10.79, 31.64], [0.43, 0.27, 29.66], [2.2, 10.79, 29.75]], "largest_force_eV_per_A": 0.068}, "notes_on_the_results": {"warnings": ["The Fermi level has reached r²SCAN's own conduction band, whose carriers hold it back, so the barriers are less sure. The edges are read just behind the relaxed atoms."]}, "run_times": ["structure search with the learned potential PET-MAD and D3 (84 atoms): 70 s on 16 vCPUs (Intel Xeon).", "r²SCAN+rVV10 potentials and edges of a bulk crystal in our DFT code (3 atoms): 5 s on 16 vCPUs (AMD EPYC).", "HSE06 band edges of a bulk crystal in our DFT code (3 atoms): 8 s on 16 vCPUs (AMD EPYC).", "r²SCAN+rVV10 relaxation of a slab in our DFT code, 3 runs (36 to 84 atoms): 21 to 1,021 s each on 16 vCPUs (AMD EPYC).", "r²SCAN+rVV10 single point of a slab in our DFT code (84 atoms): 258 s on 60 vCPUs (Intel Xeon).", "r²SCAN+rVV10 single point of a slab in our DFT code, 2 runs (36 to 48 atoms): 41 to 61 s each on 16 vCPUs (AMD EPYC)."]}